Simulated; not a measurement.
{"reaction": "Nb(CH3)3Cl2 + BH3 → NbH(CH3)3Cl + BH2Cl", "what": "Exchange of ligands in the gas: Cl on Nb changes places with H on the B of BH3.", "about": "One reaction of two uncharged molecules in the gas. The first is a precursor for atomic layer or chemical vapour deposition, a fragment of one or the product of its earlier exchanges, and the other a co-reactant, etchant, by-product or radical that it may meet. Such reactions run where doses overlap, and are only analogues of those on a surface. The reaction was listed by rule, so the same pair may react faster in another way, and its molecules may never have been made. Each is taken as a monomer, though some, such as BH3 and many of Al's, dimerise. Formulas show which atoms are joined, and no multiple bonds.", "method": {"program": "PySCF 2.15.1, in Gaussian basis sets with density fitting. Elements beyond Kr have scalar-relativistic core potentials, and lighter ones no relativity.", "search": "The learned potential OrbMol-v2 searched each molecule's shapes, conformers and spins. It sought the path from random guesses with the bonds half made, and by drawing the free molecules together, and followed each saddle down on both sides. Isomers of one complex are taken to interconvert freely.", "structures": "The lowest few forms of each molecule and the lowest path's saddles were relaxed in ωB97X-D3(BJ), in def2-TZVP with def2-SVP on C and H. So were that path's intermediates, and the reactants' complex and the deepest one where the potential binds them by over 34 kJ/mol, in one whole spin. That functional also gave the harmonic vibrations (by finite differences), the dipoles, the Mayer bond orders and the Hirshfeld charges, whose free atoms are spherical, spin-restricted Hartree–Fock ones.", "energies": "Single points on those structures in def2-TZVPD, with no counterpoise correction. ωB97M-V is the main method, and each molecule has the spin that is lowest in it. Open shells are unrestricted, and so is a singlet saddle, pair's complex or molecule with a partly filled d shell, where ωB97X-D3(BJ) finds that lower. Those states were tested for stability only in that functional, from which the others start. The d⁰ molecules of Cr, Ru and Os were tested too, unless a doubt says otherwise, but are taken as open shells only where all four functionals prefer that by 8 kJ/mol or more, since exact exchange favours it. Other singlet molecules are restricted and untested. r²SCAN has no exact exchange, and usually puts barriers too low. Spin–orbit coupling is left out, but for the levels of free O, OH and halogen atoms, which are from separate first-order PBE0 runs in our DFT code.", "CCSD(T)": "On restricted Hartree–Fock orbitals with a frozen core, in def2-TZVPP, plus MP2's change on going to def2-QZVPP. It isn't extrapolated to a complete basis. Transition metals' outer s and p shells, and the d shells of Ga to Br and In to I, are correlated in these valence bases with no counterpoise correction, which overbinds their saddles and complexes (by up to 26 kJ/mol, or 39%, in a few tests in MP2).", "thermal_terms": "Ideal gases at 1 bar, of rigid rotors with unscaled harmonic vibrations, each in one conformer. The entropy of modes under about 100 cm⁻¹ is damped by Grimme's formula. All the methods share these terms.", "rates": "Transition-state theory from the free reactants over each saddle, with Eckart's tunnelling. That is in series with their meeting, as hard spheres 5 Å across, and with the products' parting, by detailed balance with such a meeting (or for a single product, with its falling apart at kT/h). They're forward rates, in the limit of high pressure, with any complex in a steady state. An error of 10 kJ/mol changes one eightfold at 300 °C. The shared entropies' error can be tenfold too, and isn't in the spread."}, "known_errors": ["Against measurements on small molecules, ωB97M-V missed three of our five marks. Its reaction enthalpies are off by 7 kJ/mol on average (8%) in 27 cases with no transition metal, which passed, and by 20 (24%) in 14 with one, which missed. Its 16 rates of abstraction are off threefold on average, which passed. Its 12 other rates are off twentyfold, and their changes between like cases by 106%, which missed. The worst are its only two of transition metals: Ti(NMe2)4 with NH3 is ten million times too slow, for no known reason, and Fe(CO)4 with H2, which changes spin, 20,000 times too fast. Its 20 activation energies are off by 7 kJ/mol (42%), which missed. In that order CCSD(T), which lacks that Ti case, is off by 6%, 16%, elevenfold, eightfold and 21%. Four more cases have no calculated rate. Nearly all the rates are of silanes and germanes, and none is of Mo, W, Ru, Rh or Ir, nor of an exchange between centres, a silylation, an addition to an oxo or a transfer of O.", "In 47 random cases with a rate, most of them small, a separate search from other random starts gave one over ten times higher in 1 (2%), by 300,000 times, and over ten times lower in 2.", "DFT refines only the potential's lowest saddle for a stage, unless that fails. "], "molecules": {"Nb(CH3)3Cl2": {"spin": "singlet", "reacting_bonds": ["Nb–Cl 2.32 Å, order 1.15"], "charges_e": ["Nb +0.79"], "dipole_D": 0.05, "symmetry_number": 6}, "BH3": {"spin": "singlet", "reacting_bonds": ["B–H 1.20 Å, order 0.98"], "charges_e": ["B +0.18"], "dipole_D": 0.0, "symmetry_number": 6}, "NbH(CH3)3Cl": {"spin": "singlet", "reacting_bonds": ["Nb–H 1.72 Å, order 0.94"], "charges_e": ["Nb +0.75"], "dipole_D": 1.28, "symmetry_number": 1}, "BH2Cl": {"spin": "singlet", "reacting_bonds": ["B–Cl 1.74 Å, order 1.32"], "charges_e": ["B +0.17"], "dipole_D": 0.64, "symmetry_number": 2}}, "reaction_enthalpy_at_298_K_kJ_mol": {"ωB97M-V": 61.8, "PW6B95-D3(BJ)": 66.7, "PBE0-D3(BJ)": 62.1, "r²SCAN-D4": 70.2, "CCSD(T)": 69.9, "range": "8.4 kJ/mol, 13% of their mean size", "signs": "agree"}, "of_which_zero_point_kJ_mol": 1.9, "reaction_entropy_at_298_K_J_mol_K": 21.0, "ωB97M-V_reaction_free_energy_at_1_bar_kJ_mol": {"100 °C": 53.1, "200 °C": 49.7, "300 °C": 46.2, "400 °C": 42.5}, "paths": [{"whole_spin": "singlet", "tries": 64, "path": "The lowest found. A lower one may exist.", "stages": [{"no_barrier": "On the potential the free reactants can fall together into an intermediate with both the old and the new bonds with no barrier. ωB97X-D3(BJ) single points at 24 places on that approach, from +2 to -78 kJ/mol over those molecules in their lowest spins, show none over 4 kJ/mol, though one between two of them wouldn't show, and that functional and basis tend to bind more than ωB97M-V does."}, {"no_barrier": "On the potential the free products can fall together into an intermediate with both the old and the new bonds with no barrier. ωB97X-D3(BJ) single points at 24 places on that approach, from +11 to -163 kJ/mol over those molecules in their lowest spins, show none over 4 kJ/mol, though one between two of them wouldn't show, and that functional and basis tend to bind more than ωB97M-V does."}], "lowest_complexes_found": [{"what": "the reactants' complex", "enthalpy_over_the_free_reactants_at_298_K_kJ_mol": {"ωB97M-V": -133.0, "PW6B95-D3(BJ)": -146.0, "PBE0-D3(BJ)": -151.4, "r²SCAN-D4": -141.8, "range": "18.4 kJ/mol, 13% of their mean size", "signs": "agree"}, "entropy_at_298_K_J_mol_K": -174.3, "parting": ["Nb–Cl 2.29 Å, order 1.11", "B–H 1.29 Å, order 0.58"], "forming": ["Nb–H 1.93 Å, order 0.35", "B–Cl 3.53 Å, order 0.00"], "other_bonds_between_the_two": ["Nb–B 2.30 Å, order 0.58", "Nb–H 1.93 Å, order 0.35", "C–B 1.61 Å, order 1.02"], "charge_on_the_first_reactants_atoms_e": 0.15}, {"what": "an intermediate with both the old and the new bonds", "enthalpy_over_the_free_reactants_at_298_K_kJ_mol": {"ωB97M-V": -83.7, "PW6B95-D3(BJ)": -96.5, "PBE0-D3(BJ)": -98.3, "r²SCAN-D4": -87.9, "range": "14.6 kJ/mol, 16% of their mean size", "signs": "agree"}, "entropy_at_298_K_J_mol_K": -172.7, "parting": ["Nb–Cl 2.69 Å, order 0.39", "B–H 1.26 Å, order 0.68"], "forming": ["Nb–H 2.01 Å, order 0.27", "B–Cl 1.86 Å, order 0.91"], "other_bonds_between_the_two": ["Nb–B 2.33 Å, order 0.44", "Nb–H 2.01 Å, order 0.27"], "charge_on_the_first_reactants_atoms_e": 0.12}]}], "rates": {"no_saddle": "The methods enter only by the reaction's free energy, so their agreement says nothing of the rate's error.", "°C": [100, 200, 300, 400], "log10_rate_constant_cm3_per_molecule_and_s": {"ωB97M-V": [-16.9, -14.9, -13.6, -12.6], "PW6B95-D3(BJ)": [-17.6, -15.4, -14.0, -13.0], "PBE0-D3(BJ)": [-16.9, -14.9, -13.6, -12.6], "r²SCAN-D4": [-18.1, -15.8, -14.3, -13.3], "CCSD(T)": [-18.0, -15.8, -14.3, -13.2], "range": [1.2, 0.9, 0.7, 0.7]}, "ωB97M-V_log10_chance_per_collision": [-7.7, -5.7, -4.4, -3.5], "ωB97M-V_limited_at_300_°C_by": "the products' parting, so this is only a ceiling, and the need to line up can make the real rate far lower"}, "doubts": ["Some of these results are doubtful; see the notes after them."], "notes_on_the_results": {"doubts": ["At 100 °C and 1 bar a complex's free energy in ωB97M-V is 68 kJ/mol under both the free reactants' and the products'. So once collisions have cooled it the pair can be held there, and the products may come far more slowly than this rate, which counts only free reactants."]}, "run_times": ["search over shapes, conformers and spins, with the learned potential OrbMol-v2, 4 runs (4 to 15 atoms): 12 to 43 s each on 4 vCPUs (AMD EPYC).", "ωB97X-D3(BJ) relaxations and vibrations, and single points in four functionals, in PySCF, 2 runs (15 atoms): 662 to 761 s each on 8 vCPUs (AMD EPYC, Intel Xeon).", "ωB97X-D3(BJ) relaxations and vibrations, and single points in four functionals, in PySCF, 2 runs (4 atoms): 14 to 18 s each on 4 vCPUs (AMD EPYC).", "search for a reaction's path, with the learned potential OrbMol-v2 (19 atoms): 552 s on 16 vCPUs (AMD EPYC).", "ωB97X-D3(BJ) single points along a path, in PySCF, 2 runs (19 atoms): 322 to 412 s each on 8 vCPUs (AMD EPYC, Intel Xeon).", "ωB97X-D3(BJ) relaxation of a complex, its vibrations, and single points in four functionals, in PySCF, 2 runs (19 atoms): 1,323 to 1,629 s each on 8 vCPUs (AMD EPYC, Intel Xeon).", "CCSD(T) in a triple-zeta basis, and MP2 in that and a quadruple-zeta one, in PySCF, 2 runs (15 atoms): 1,477 to 2,659 s each on 16 vCPUs (AMD EPYC, Intel Xeon).", "CCSD(T) in a triple-zeta basis, and MP2 in that and a quadruple-zeta one, in PySCF, 2 runs (4 atoms): 5 to 42 s each on 4 vCPUs (AMD EPYC)."]}